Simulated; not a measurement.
{"formula": "Sm5As2O10Cl", "space_group": "C2/m", "property": "refractive index and optical absorption", "method": {"name": "r²SCAN by independent particles, moved to HSE06's gap, without excitons, local fields, phonons or spin–orbit coupling", "program": "our DFT code", "known_error": "We have no test with 4f electrons held in the core, and in our tests on 54 other crystals with direct gaps over 1.2 eV, it missed the refractive index measured below the gap by 3% on average."}, "notes": ["The 4f electrons of Sm are held in the core, so every transition from or to them is missing, and the real crystal can absorb light below these onsets.", "The remaining notes are on the crystal's structure and ground state.", "Sm is calculated as trivalent, with its 4f electrons held in the core, so their moment and levels are left out. Its PAW file is pslibrary's, regenerated with an added f projector that was set by agreement with VASP.", "Sm's empty 4f level may really lie below the conduction band, and narrow the gap.", "The gap in r²SCAN is usually too narrow, unless a real 4f level lies inside it."], "values": {"refractive_index_at_long_wavelengths": 2.0, "electronic_permittivity": 3.98, "refractive_index_at_589_nm": 2.04, "refractive_index_at_589_nm_by_polarisation": {"at 6° from c": 1.99, "along b": 2.05, "nearly perpendicular to the bc plane": 2.07}, "birefringence_at_long_wavelengths": 0.076, "birefringence_at_589_nm": 0.082, "abbe_number": 34, "onset_of_direct_absorption_at_1_per_μm_eV": 4.62, "onset_above_band_gap_eV": 0.07, "onset_of_direct_absorption_at_10_per_μm_eV": 4.83, "direct_absorption_at_589_nm_per_μm": 0, "efficiency_of_an_ideal_solar_cell_0.5_μm_thick_by_direct_absorption_percent": 0.0}, "structure": {"cell": {"a": 12.274, "b": 5.624, "c": 8.914, "beta": 116.14}, "sites": [["Sm", "2a", 0, 0, 0], ["Sm", "4i", 0.2543, 0, 0.8734], ["Sm", "4i", 0.5003, 0, 0.2925], ["As", "4i", 0.2151, 0, 0.3927], ["O", "4i", 0.361, 0, 0.4009], ["O", "8j", 0.12, 0.2532, 0.9143], ["O", "8j", 0.1416, 0.2352, 0.2456], ["Cl", "2c", 0, 0, 0.5]], "relaxed_in": "r²SCAN", "starting_structure": "a guess, made by putting other elements into another crystal's structure, and relaxing or resizing it with learned potentials"}, "ground_state": {"method": "r²SCAN", "program": "our DFT code", "energy_above_hull_meV_per_atom": 0, "magnetic_order_without_4f_moments": "none"}, "notes_on_the_results": {"notes": ["Every transition is moved up by 0.80 eV, which makes the least direct gap 4.55 eV, as in HSE06. That is also its band gap, to within 0.02 eV.", "The transition across r²SCAN's least direct gap, at Γ, is weak: its Kane energy 2|p|²/m is 0.71 eV, as a mean over polarisations. The first transition at that point whose mean Kane energy is 1 eV or more lies 0.25 eV higher.", "Some polarisation reaches 1 per μm at 4.56 eV, and at 4.82 eV all of them do, a spread of 0.26 eV. The first polarisation lies at 7° from c and the last nearly perpendicular to the bc plane, 77° apart.", "Up to 12 eV, the mean ε₂, smoothed by 0.1 eV, has peaks of 1.3 at 5.3 eV and 6.2 at 9.5 eV.", "The onsets share the error of HSE06's gap. In our tests on crystals other than halides to which it gave 4 to 6 eV, HSE06 missed 14 measured band gaps by 0.4 eV on average, nearly always too narrow, and 28 edges of absorption by as much, either way."]}, "run_times": {"this_property": ["Our DFT code, HSE06 single point with band energies (18 atoms, 30 k-points, bands at 5 k-points): 85 s on 16 vCPUs (AMD EPYC).", "Our DFT code, r²SCAN single point with independent-particle optics (18 atoms, 60 k-points, 159 bands, k·p interpolation between the k-points): 2.4 min on 4 vCPUs (Intel Xeon).", "Our DFT code, r²SCAN single point with independent-particle optics (18 atoms, 60 k-points, 1 k-point for the optics, 58 empty bands): 53 s on 4 vCPUs (Intel Xeon).", "Together these used 36 vCPU-minutes."]}}